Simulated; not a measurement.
{"series": "Adsorption of SiCl4 on β-Ga₂O₃(010)", "what_changes": "how the surface is ended", "about": "These values are gathered from the members' own records, and the series may have further members that aren't given here. A pair of members is compared in the methods that have both. The methods disagree on it if two put it in opposite orders, each by more than any stated margin, and it's otherwise too close to tell if one is within that margin. Signs are counted likewise. A percentage is null where the mean size is within the margin. Agreement between methods doesn't show that they're right.", "quantities": [{"quantity": "adsorption energy, in eV", "methods_and_checks": ["Plane-wave PAW DFT, with one adsorbate in a periodic slab's cell. A learned potential proposed the poses, r²SCAN+rVV10 relaxed the best, and the other functionals took its lowest structure, which they relaxed again on metals and left as it was elsewhere, so another form may be lower in them. Each value is for the lowest structure found in which the adsorbate stays whole, counted from the clean slab and the free adsorbate, and is negative for binding. A member that reacted in every start, or in effect in its lowest structure, is missing. Reactions weren't searched for and no barrier was calculated, so a member with no remark on a lower product may be only metastable too. Members can also differ in their cell, as each one's coverage shows, and unlike surfaces in their slab's thickness and in how fully they're ended."], "members": [{"member": "bare β-Ga₂O₃(010)", "note": "0.7 per nm²; Si bonded to the surface's O at 1.80 Å; counted from a metastable form of the clean slab; the search also met a lower product of a reaction, at -5.22 eV in r²SCAN+rVV10; its class is unchecked against measurements", "r²SCAN+rVV10": -2.14, "rev-vdW-DF2": -1.81, "RPBE-D3": -1.36, "HSE06-D3": -2.28, "ωB97M-V": -2.26}, {"member": "fluorinated β-Ga₂O₃(010), with 2.9 terminal F and 8.7 bridging F per nm²", "note": "0.7 per nm²; Si bonded to the surface's F at 1.81 Å; counted from a metastable form of the clean slab; the search also met a lower product of a reaction, at -1.71 eV in r²SCAN+rVV10; its class is unchecked against measurements", "r²SCAN+rVV10": -0.78, "rev-vdW-DF2": -0.53, "RPBE-D3": -0.16, "HSE06-D3": -0.72, "ωB97M-V": -0.73}, {"member": "hydroxylated β-Ga₂O₃(010), with 5.8 terminal OH and 5.8 bridging OH per nm²", "note": "0.7 per nm²; Si bonded to the surface's O at 1.75 Å, hydrogen-bonded, with 2 O–H bonds of the slab opened; counted from a metastable form of the clean slab; the search also met a lower product of a reaction, at -2.00 eV in r²SCAN+rVV10; its class is unchecked against measurements", "r²SCAN+rVV10": -1.2, "rev-vdW-DF2": -0.85, "RPBE-D3": -0.45, "HSE06-D3": -1.32, "ωB97M-V": -1.22}], "agreement": {"margin": 0.05, "all methods": {"on_each_member's_sign": {"agree": 3, "disagree": 0}, "on_each_pair's_order": {"agree": 3, "disagree": 0}}, "rev-vdW-DF2 against r²SCAN+rVV10": {"on_each_member's_sign": {"agree": 3, "disagree": 0}, "on_each_pair's_order": {"agree": 3, "disagree": 0}, "mean_difference": 0.31, "mean_absolute_difference_as_percent_of_the_mean_size": 22.6, "mean_absolute_difference_in_changes_between_members_as_percent_of_their_mean_size": 7.4}, "RPBE-D3 against r²SCAN+rVV10": {"on_each_member's_sign": {"agree": 3, "disagree": 0}, "on_each_pair's_order": {"agree": 3, "disagree": 0}, "mean_difference": 0.717, "mean_absolute_difference_as_percent_of_the_mean_size": 52.2, "mean_absolute_difference_in_changes_between_members_as_percent_of_their_mean_size": 11.8}, "HSE06-D3 against r²SCAN+rVV10": {"on_each_member's_sign": {"agree": 3, "disagree": 0}, "on_each_pair's_order": {"agree": 3, "disagree": 0}, "mean_difference": -0.0667, "mean_absolute_difference_as_percent_of_the_mean_size": 7.8, "mean_absolute_difference_in_changes_between_members_as_percent_of_their_mean_size": 14.7}, "ωB97M-V against r²SCAN+rVV10": {"on_each_member's_sign": {"agree": 3, "disagree": 0}, "on_each_pair's_order": {"agree": 3, "disagree": 0}, "mean_difference": -0.03, "mean_absolute_difference_as_percent_of_the_mean_size": 4.6, "mean_absolute_difference_in_changes_between_members_as_percent_of_their_mean_size": 12.5}}}]}